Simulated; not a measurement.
{"material": "Pnma YScO₃(001) on P-3m1 Ho₂O₂Se(01-11)", "family": "junctions of semiconductors and insulators", "design": {"substrate": "Ho2O2Se", "film": "YScO3", "fit": 1}, "method": "One abrupt interface between two stoichiometric slabs in vacuum, at 0 K, with the film strained to the substrate. Indices are on the axes of each space group's standard setting. Each crystal was relaxed beforehand in r²SCAN+rVV10 in VASP. The learned potential PET-MAD ranked its faces and endings, and with D3 chose the arrangement, and but for magnetic metals and some other magnets set the film's thinning and inner displacements and each slab's far face, which DFT holds as they are. r²SCAN+rVV10 in our DFT code (PAW, 480 eV, dipole correction) relaxed up to 6 Å on each side of the interface, and the same atoms of each slab alone, for up to three pairs of endings. The values are those of the pair with the highest work of separation less the cost of its two cuts, which is the potential's less what the bare slabs gain in DFT. Band edges are those of the unstrained bulk crystals in HSE06, plus any spin–orbit shift from r²SCAN in VASP, lined up by the atoms' potentials in each slab's middle, and followed to the interface along any field there.", "check_against_measurements": {"summary": "The valence offsets were compared with published measurements on 103 pairs, whatever face was measured, and the conduction offsets on 40, many of them derived from measured gaps. They were 0.91 and 0.93 eV off (root mean square). Half of the valence offsets were within 0.38 eV, but 19 missed by over 1 eV, and the worst by 3.9 eV. Sorted afterwards, those with a face that is said to be made neutral by a partly filled plane, or with a warning of a field, did no better than predicting no change, and those with a gap of over 6 eV were about 1.2 eV off. The work and the dipole are unchecked. About a fifth of the library was added after this comparison: most of its magnets, ordered alloys and semimetals, every crystal of over 24 atoms, and those with Pr, Nd or a noble gas.", "properties": {"valence offset": {"bar": "missed, with a mean error in a change of 0.92 eV, against a bar of 0.35 and 1.76 for predicting no change", "least_change_taken_as_resolved": "0.95 eV"}, "conduction offset": {"bar": "missed, with a mean error in a change of 0.70 eV, against a bar of 0.35 and 1.42 for predicting no change", "least_change_taken_as_resolved": "0.95 eV"}}}, "known_limit": "Where our DFT code holds a lanthanide's 4f shell in the core, it uses pslibrary's PAW files with an added f projector. That projector was set by agreement with VASP, so a repeat in VASP isn't wholly independent.", "warnings": ["The 4f electrons of Ho are held in the core, as for a trivalent atom, by pslibrary's PAW files with an added f projector that was set by agreement with VASP.", "Nothing tests how far the two crystals would react in time, or whether this interface could be grown. Other faces, endings or oxygen contents can give very different values."], "substrate": {"formula": "Ho2O2Se", "space_group": "P-3m1", "lattice_lengths_A": [3.79, 3.79, 6.744], "face": "(01-11)", "cells_in_the_ending": 1, "outer_planes_before_relaxing": "O, Ho₂Se at 0.9 Å, O at 1.7 Å, O at 3.0 Å", "on_the_relaxed_bare_face": "each element's outermost atom lies at a depth of 0.0 Å for O, 0.4 Å for Se and 0.6 Å for Ho", "hse06_gap_eV": 2.96, "r2scan_rvv10_gap_without_spin_orbit_coupling_eV": 2.48, "spin_orbit_coupling_included": true, "bare_ionisation_energy_eV": 5.27, "bare_electron_affinity_eV": 2.31}, "film": {"formula": "YScO3", "space_group": "Pnma", "lattice_lengths_A": [5.715, 7.888, 5.417], "face": "(001)", "cells_in_the_ending": 1, "outer_planes_before_relaxing": "O₂, O at 0.3 Å, Y₂Sc₂ at 1.0 Å, O at 1.7 Å", "on_the_relaxed_bare_face": "each element's outermost atom lies at a depth of 0.0 Å for O, 0.5 Å for Y and 0.8 Å for Sc", "note": "The lattice lengths are the unstrained crystal's, and the bare levels the strained film's.", "hse06_gap_eV": 6.3, "r2scan_rvv10_gap_without_spin_orbit_coupling_eV": 5.03, "spin_orbit_coupling_included": true, "bare_ionisation_energy_eV": 6.77, "bare_electron_affinity_eV": 0.47}, "fit": "2 cells of YScO₃(001) on 3 of Ho₂O₂Se(01-11), with [1-10] along [10-1-1], in 85.3 Å² and 245 atoms; the film is strained by −0.5% and −4.9% in the plane and +2.2% along its normal", "values": {"valence_offset_eV": -2.08, "conduction_offset_eV": 1.26, "work_of_separation_J_per_m2": 1.01, "shortest_distance_across_A": 2.25, "interface_dipole_eV": -0.58, "alignment": "straddling (type I), with the lower conduction edge in Ho₂O₂Se and the higher valence edge in Ho₂O₂Se"}, "standard_errors": {}, "definitions": {"valence_offset_eV": "The film's valence edge less the substrate's.", "conduction_offset_eV": "The film's conduction edge less the substrate's.", "work_of_separation_J_per_m2": "The energy to part the interface into two relaxed slabs, with the film still strained.", "shortest_distance_across_A": "The shortest distance between an atom of the substrate and one of the film.", "interface_dipole_eV": "How far joining raises the film's levels against the substrate's, from where a common vacuum level puts them."}, "search": ["the learned potential PET-MAD, with D3's dispersion, relaxed 32 placings, and has a work of separation of 1.04 J/m² for this one", "Ho₂O₂Se ends, before relaxing and in one cell of its face, in O, Ho₂Se at 0.9 Å, O at 1.7 Å, O at 3.0 Å", "YScO₃ ends, before relaxing and in one cell of its face, in O₂, O at 0.3 Å, Y₂Sc₂ at 1.0 Å, O at 1.7 Å", "the potential has no spin, and was given Y in place of Ho"], "other_endings": [], "bonding": "shortest distance across 2.25 Å (Y–O, the film's atom first); contacts within 1.17 times their covalent radii and 0.7 Å of both atoms' shortest: Y–O 2.3 per nm² at 2.25–2.27 Å, O–Ho 7.0 per nm² at 2.38–2.80 Å, Y–Se 2.3 per nm² at 2.98–3.21 Å, Sc–Ho 1.2 per nm² at 4.03 Å", "structure": {"cell_A": [[5.684, 7.5, 0.0], [-5.684, 7.5, 0.0], [0.0, 0.0, 53.76]], "symbols": "O Ho Se Ho O O Ho Se Ho O O Ho Se Ho O O Ho Se Ho O O Ho Se Ho O O Ho Se Ho O O Ho Se Ho O O Ho Se Ho O O Ho Se Ho O O Ho Se Ho O O Ho Se Ho O O Ho Se Ho O O Ho Se Ho O O Ho Se Ho O O Ho Se Ho O O Ho Se Ho O O Ho Se Ho O O Ho Se Ho O O Ho Se Ho O O Ho Se Ho O O Ho Se Ho O O O O Y Sc Sc Y O O O O O O Y Sc Sc Y O O O O O O Y Sc Sc Y O O O O O O Y Sc Sc Y O O O O O O Y Sc Sc Y O O O O O O Y Sc Sc Y O O O O O O Y Sc Sc Y O O O O O O Y Sc Sc Y O O O O O O Y Sc Sc Y O O O O O O Y Sc Sc Y O O O O O O Y Sc Sc Y O O O O O O Y Sc Sc Y O O O O O O Y Sc Sc Y O O O O O O Y Sc Sc Y O O O", "substrate_atoms": 105, "positions_from_the_learned_potential_A": [[-0.0, 11.94, 7.21], [1.89, 10.95, 7.81], [0.0, 8.6, 7.69], [-0.0, 13.9, 8.18], [-3.79, 5.45, 8.92], [1.9, 10.41, 10.01], [0.0, 9.42, 10.74], [0.0, 14.69, 10.94], [1.9, 12.43, 11.08], [0.0, 11.44, 11.78], [-0.0, 8.97, 13.03], [1.89, 7.99, 13.77], [-3.79, 5.74, 13.9], [-0.0, 11.0, 14.02], [1.89, 10.02, 14.76], [1.89, 7.54, 15.98], [-3.79, 6.55, 16.72], [0.0, 11.81, 16.85], [1.89, 9.56, 16.97], [0.0, 8.58, 17.71], [-3.79, 6.1, 18.94], [0.0, 12.62, 19.67], [1.89, 10.37, 19.8], [-0.0, 8.13, 19.92], [0.0, 14.64, 20.66], [-0.03, 12.18, 21.93], [1.87, 11.14, 22.68], [-0.01, 8.92, 22.84], [-0.01, 14.19, 22.96], [-3.81, 5.67, 23.63], [1.83, 10.58, 24.89], [-0.06, 9.71, 25.78], [-2.02, 7.56, 25.82], [-3.76, 5.13, 25.84], [0.02, 11.76, 26.58], [1.89, 4.44, 7.21], [-1.9, 10.95, 7.81], [-3.79, 8.6, 7.69], [1.89, 6.4, 8.18], [3.79, 5.45, 8.92], [-1.89, 10.41, 10.01], [-3.79, 9.42, 10.74], [1.9, 7.19, 10.94], [-1.89, 12.43, 11.08], [1.9, 3.94, 11.78], [-3.79, 8.97, 13.03], [-1.89, 7.99, 13.77], [3.79, 5.74, 13.9], [1.89, 3.5, 14.02], [-1.89, 10.02, 14.76], [-1.89, 7.54, 15.98], [3.79, 6.55, 16.72], [1.89, 4.31, 16.85], [-1.89, 9.56, 16.97], [-3.79, 8.58, 17.71], [3.79, 6.1, 18.94], [1.89, 5.12, 19.67], [-1.89, 10.37, 19.8], [-3.79, 8.13, 19.92], [1.89, 7.14, 20.66], [1.94, 4.69, 21.9], [-1.87, 11.22, 22.71], [-3.78, 8.95, 22.7], [1.94, 6.72, 22.87], [3.75, 5.73, 23.8], [-1.91, 10.75, 24.94], [-3.84, 9.77, 25.39], [-5.57, 7.53, 25.83], [3.78, 5.18, 26.13], [1.61, 4.19, 26.58], [-1.9, 4.44, 7.21], [-0.0, 3.45, 7.81], [3.79, 8.6, 7.69], [-1.9, 6.4, 8.18], [0.0, 5.45, 8.92], [0.0, 2.91, 10.01], [3.79, 9.42, 10.74], [-1.89, 7.19, 10.94], [0.0, 4.93, 11.08], [-1.89, 3.94, 11.78], [3.79, 8.97, 13.03], [0.0, 0.49, 13.77], [0.0, 5.74, 13.9], [-1.89, 3.5, 14.02], [0.0, 2.52, 14.76], [-0.0, 0.04, 15.98], [0.0, 6.55, 16.72], [-1.89, 4.31, 16.85], [-0.0, 2.06, 16.97], [3.79, 8.58, 17.71], [-0.0, 6.1, 18.94], [-1.89, 5.12, 19.67], [0.0, 2.87, 19.8], [3.79, 8.13, 19.92], [-1.89, 7.14, 20.66], [-1.92, 4.67, 21.9], [-0.0, 3.71, 22.57], [3.79, 8.92, 22.81], [-1.93, 6.71, 22.9], [0.04, 5.8, 23.57], [0.06, 3.2, 24.66], [3.93, 9.8, 25.64], [2.01, 7.57, 26.46], [-0.06, 5.43, 25.75], [-1.8, 4.37, 25.99], [0.81, 13.51, 46.51], [0.81, 9.89, 46.51], [-2.42, 7.95, 46.55], [-0.18, 11.7, 45.73], [2.65, 9.74, 45.72], [-3.04, 6.15, 45.73], [-0.29, 0.45, 46.05], [-2.41, 11.7, 45.81], [4.56, 6.49, 44.57], [-1.12, 1.9, 44.56], [-3.72, 6.39, 43.86], [-3.72, 9.5, 43.86], [0.44, 11.7, 43.67], [3.31, 7.94, 43.0], [0.1, 9.8, 42.96], [0.1, 13.59, 42.96], [-3.11, 4.2, 42.78], [-0.21, 0.44, 42.2], [4.07, 5.56, 41.84], [-1.61, 10.33, 41.84], [1.22, 13.1, 41.2], [1.22, 10.29, 41.21], [-3.04, 7.94, 40.89], [-0.21, 11.7, 40.22], [2.98, 9.82, 40.16], [-2.71, 6.07, 40.16], [-5.2, 7.94, 40.1], [-2.37, 11.69, 39.43], [4.74, 6.54, 39.12], [-0.94, 1.85, 39.12], [-3.78, 6.54, 38.44], [-3.78, 9.35, 38.44], [0.47, 11.69, 38.13], [3.33, 7.95, 37.45], [0.14, 9.82, 37.4], [0.14, 13.57, 37.4], [-3.05, 4.2, 37.34], [-0.2, 0.44, 36.67], [4.06, 5.6, 36.35], [-1.63, 10.29, 36.36], [1.22, 13.1, 35.67], [1.22, 10.29, 35.67], [-3.04, 7.94, 35.36], [-0.21, 11.7, 34.69], [2.98, 9.82, 34.63], [-2.71, 6.07, 34.63], [-5.2, 7.94, 34.57], [-2.37, 11.69, 33.9], [4.74, 6.54, 33.59], [-0.94, 1.85, 33.59], [-3.8, 6.57, 32.94], [-3.79, 9.34, 32.89], [0.45, 11.71, 32.59], [3.29, 7.95, 31.96], [0.19, 9.82, 31.85], [0.15, 13.59, 31.85], [-3.09, 4.27, 31.83], [-0.26, 0.46, 31.08], [3.97, 5.68, 31.07], [-1.69, 10.06, 30.96], [1.32, 13.22, 30.2], [1.35, 10.38, 30.27], [-3.01, 7.86, 29.09], [0.25, 11.74, 28.83], [3.12, 9.97, 29.17], [-2.46, 5.93, 29.07], [-5.26, 7.98, 29.0], [-2.4, 11.66, 28.52], [-0.74, 13.76, 28.36], [-0.81, 2.31, 28.06], [0.81, 6.01, 46.51], [0.81, 2.38, 46.51], [3.26, 7.95, 46.55], [-0.18, 4.2, 45.73], [-3.04, 9.74, 45.72], [2.65, 6.15, 45.73], [-0.29, 7.95, 46.05], [-2.41, 4.2, 45.81], [-1.12, 6.49, 44.57], [-1.12, 9.4, 44.56], [1.97, 6.39, 43.86], [1.97, 9.5, 43.86], [0.44, 4.2, 43.67], [-2.37, 7.94, 43.0], [0.1, 2.3, 42.96], [0.1, 6.09, 42.96], [2.58, 4.2, 42.78], [-0.21, 7.95, 42.2], [-1.61, 5.56, 41.84], [-1.61, 2.83, 41.84], [1.22, 5.6, 41.2], [1.22, 2.79, 41.21], [2.64, 7.94, 40.89], [-0.21, 4.2, 40.22], [-2.71, 9.82, 40.16], [2.98, 6.07, 40.16], [0.48, 7.94, 40.1], [-2.37, 4.19, 39.43], [-0.94, 6.54, 39.12], [-0.94, 9.35, 39.12], [1.9, 6.54, 38.44], [1.9, 9.35, 38.44], [0.47, 4.19, 38.13], [-2.36, 7.95, 37.45], [0.14, 2.32, 37.4], [0.14, 6.07, 37.4], [2.63, 4.2, 37.34], [-0.2, 7.95, 36.67], [-1.63, 5.6, 36.35], [-1.63, 2.79, 36.36], [1.22, 5.6, 35.67], [1.22, 2.79, 35.67], [2.64, 7.94, 35.36], [-0.21, 4.2, 34.69], [-2.71, 9.82, 34.63], [2.98, 6.07, 34.63], [0.48, 7.94, 34.57], [-2.37, 4.19, 33.9], [-0.94, 6.54, 33.59], [-0.94, 9.35, 33.59], [1.85, 6.56, 32.94], [1.88, 9.33, 32.95], [0.48, 4.17, 32.57], [-2.3, 7.92, 31.98], [0.13, 2.32, 31.82], [0.16, 6.02, 31.84], [2.63, 4.1, 31.83], [-0.13, 7.92, 31.1], [-1.74, 5.8, 30.93], [-1.66, 2.83, 30.88], [1.35, 5.55, 30.17], [1.37, 2.57, 30.06], [2.68, 8.02, 29.69], [0.67, 4.07, 28.62], [-2.29, 9.75, 29.12], [3.25, 6.07, 29.31], [0.5, 7.71, 29.03], [2.4, 11.77, 28.18], [-0.55, 5.89, 28.21], [-0.46, 9.5, 28.16]], "relaxed_positions_A": [[-0.0, 11.94, 7.21], [1.89, 10.95, 7.81], [0.0, 8.6, 7.69], [-0.0, 13.9, 8.18], [-3.79, 5.45, 8.92], [1.9, 10.41, 10.01], [0.0, 9.42, 10.74], [0.0, 14.69, 10.94], [1.9, 12.43, 11.08], [0.0, 11.44, 11.78], [0.0, 8.97, 13.03], [1.89, 7.99, 13.77], [-3.79, 5.74, 13.9], [0.0, 11.0, 14.02], [1.89, 10.02, 14.76], [1.89, 7.54, 15.98], [-3.79, 6.55, 16.72], [0.0, 11.81, 16.85], [1.89, 9.56, 16.97], [0.0, 8.58, 17.71], [-3.79, 6.1, 18.94], [0.0, 12.62, 19.67], [1.89, 10.37, 19.8], [0.0, 8.13, 19.92], [0.0, 14.64, 20.66], [-0.04, 12.17, 21.91], [1.87, 11.14, 22.66], [-0.02, 8.92, 22.82], [-0.02, 14.18, 22.93], [-3.82, 5.68, 23.58], [1.82, 10.59, 24.84], [-0.07, 9.73, 25.73], [-2.03, 7.57, 25.83], [-3.78, 5.13, 25.77], [-0.0, 11.77, 26.49], [1.89, 4.44, 7.21], [-1.9, 10.95, 7.81], [-3.79, 8.6, 7.69], [1.89, 6.4, 8.18], [3.79, 5.45, 8.92], [-1.89, 10.41, 10.01], [-3.79, 9.42, 10.74], [1.9, 7.19, 10.94], [-1.89, 12.43, 11.08], [1.9, 3.94, 11.78], [-3.79, 8.97, 13.03], [-1.89, 7.99, 13.77], [3.79, 5.74, 13.9], [1.89, 3.5, 14.02], [-1.89, 10.02, 14.76], [-1.89, 7.54, 15.98], [3.79, 6.55, 16.72], [1.89, 4.31, 16.85], [-1.89, 9.56, 16.97], [-3.79, 8.58, 17.71], [3.79, 6.1, 18.94], [1.89, 5.12, 19.67], [-1.89, 10.37, 19.8], [-3.79, 8.13, 19.92], [1.89, 7.14, 20.66], [1.94, 4.69, 21.88], [-1.88, 11.22, 22.68], [-3.78, 8.94, 22.67], [1.93, 6.71, 22.85], [3.75, 5.72, 23.75], [-1.93, 10.74, 24.89], [-3.85, 9.76, 25.33], [-5.58, 7.53, 25.76], [3.76, 5.15, 26.06], [1.6, 4.19, 26.49], [-1.9, 4.44, 7.21], [-0.0, 3.45, 7.81], [3.79, 8.6, 7.69], [-1.9, 6.4, 8.18], [0.0, 5.45, 8.92], [0.0, 2.91, 10.01], [3.79, 9.42, 10.74], [-1.89, 7.19, 10.94], [0.0, 4.93, 11.08], [-1.89, 3.94, 11.78], [3.79, 8.97, 13.03], [0.0, 0.49, 13.77], [0.0, 5.74, 13.9], [-1.89, 3.5, 14.02], [0.0, 2.52, 14.76], [0.0, 0.04, 15.98], [0.0, 6.55, 16.72], [-1.89, 4.31, 16.85], [0.0, 2.06, 16.97], [3.79, 8.58, 17.71], [0.0, 6.1, 18.94], [-1.89, 5.12, 19.67], [0.0, 2.87, 19.8], [3.79, 8.13, 19.92], [-1.89, 7.14, 20.66], [-1.92, 4.67, 21.88], [-0.01, 3.72, 22.55], [3.78, 8.92, 22.79], [-1.93, 6.69, 22.88], [0.03, 5.81, 23.53], [0.05, 3.21, 24.61], [3.93, 9.82, 25.59], [2.01, 7.57, 26.37], [-0.06, 5.42, 25.7], [-1.82, 4.4, 25.86], [0.83, 13.51, 46.43], [0.83, 9.89, 46.42], [-2.4, 7.95, 46.46], [-0.16, 11.7, 45.64], [2.67, 9.74, 45.64], [-3.02, 6.15, 45.64], [-0.27, 0.45, 45.97], [-2.39, 11.7, 45.73], [4.58, 6.49, 44.48], [-1.1, 1.9, 44.48], [-3.69, 6.39, 43.78], [-3.7, 9.5, 43.78], [0.46, 11.7, 43.58], [3.33, 7.94, 42.91], [0.12, 9.8, 42.87], [0.12, 13.59, 42.87], [-3.09, 4.2, 42.7], [-0.19, 0.45, 42.12], [4.09, 5.56, 41.76], [-1.59, 10.33, 41.76], [1.24, 13.1, 41.12], [1.24, 10.29, 41.12], [-3.02, 7.95, 40.81], [-0.19, 11.7, 40.14], [3.0, 9.82, 40.08], [-2.68, 6.07, 40.08], [-5.18, 7.95, 40.02], [-2.35, 11.7, 39.35], [4.77, 6.54, 39.04], [-0.92, 1.85, 39.04], [-3.76, 6.54, 38.35], [-3.76, 9.35, 38.35], [0.49, 11.7, 38.04], [3.35, 7.95, 37.37], [0.16, 9.82, 37.31], [0.16, 13.57, 37.31], [-3.03, 4.2, 37.25], [-0.18, 0.45, 36.58], [4.08, 5.6, 36.27], [-1.61, 10.29, 36.27], [1.24, 13.1, 35.59], [1.24, 10.29, 35.59], [-3.02, 7.95, 35.27], [-0.19, 11.7, 34.6], [3.0, 9.82, 34.54], [-2.68, 6.07, 34.54], [-5.18, 7.95, 34.49], [-2.35, 11.7, 33.82], [4.77, 6.54, 33.51], [-0.92, 1.85, 33.51], [-3.78, 6.57, 32.85], [-3.77, 9.35, 32.8], [0.46, 11.7, 32.51], [3.32, 7.95, 31.88], [0.19, 9.81, 31.77], [0.16, 13.58, 31.77], [-3.08, 4.25, 31.75], [-0.22, 0.46, 31.0], [3.97, 5.7, 31.0], [-1.66, 10.11, 30.85], [1.35, 13.2, 30.13], [1.36, 10.38, 30.19], [-2.93, 7.87, 29.22], [0.25, 11.74, 28.75], [3.11, 9.97, 29.09], [-2.45, 5.92, 28.99], [-5.24, 8.0, 28.93], [-2.38, 11.68, 28.41], [-0.71, 13.78, 28.32], [-0.81, 2.32, 27.97], [0.83, 6.01, 46.43], [0.83, 2.39, 46.42], [3.28, 7.95, 46.46], [-0.16, 4.2, 45.64], [-3.02, 9.74, 45.64], [2.67, 6.15, 45.64], [-0.27, 7.95, 45.97], [-2.39, 4.2, 45.73], [-1.1, 6.49, 44.48], [-1.1, 9.4, 44.48], [1.99, 6.39, 43.78], [1.99, 9.5, 43.78], [0.46, 4.2, 43.58], [-2.35, 7.94, 42.91], [0.12, 2.3, 42.87], [0.12, 6.09, 42.87], [2.6, 4.2, 42.7], [-0.19, 7.95, 42.12], [-1.59, 5.56, 41.76], [-1.59, 2.83, 41.76], [1.24, 5.6, 41.12], [1.24, 2.79, 41.12], [2.67, 7.95, 40.81], [-0.19, 4.2, 40.14], [-2.68, 9.82, 40.08], [3.0, 6.07, 40.08], [0.5, 7.95, 40.02], [-2.35, 4.2, 39.35], [-0.92, 6.54, 39.04], [-0.92, 9.35, 39.04], [1.92, 6.54, 38.35], [1.92, 9.35, 38.35], [0.49, 4.2, 38.04], [-2.34, 7.95, 37.37], [0.16, 2.32, 37.31], [0.16, 6.07, 37.31], [2.65, 4.2, 37.25], [-0.18, 7.95, 36.58], [-1.61, 5.6, 36.27], [-1.61, 2.79, 36.27], [1.24, 5.6, 35.59], [1.24, 2.79, 35.59], [2.67, 7.95, 35.27], [-0.19, 4.2, 34.6], [-2.68, 9.82, 34.54], [3.0, 6.07, 34.54], [0.5, 7.95, 34.49], [-2.35, 4.2, 33.82], [-0.92, 6.54, 33.51], [-0.92, 9.35, 33.51], [1.87, 6.56, 32.86], [1.9, 9.33, 32.86], [0.49, 4.17, 32.48], [-2.33, 7.91, 31.8], [0.14, 2.32, 31.74], [0.16, 6.03, 31.77], [2.65, 4.12, 31.75], [-0.15, 7.92, 31.01], [-1.71, 5.76, 30.84], [-1.65, 2.82, 30.79], [1.36, 5.56, 30.08], [1.39, 2.58, 29.97], [2.69, 8.02, 29.61], [0.67, 4.07, 28.54], [-2.26, 9.77, 29.03], [3.26, 6.08, 29.23], [0.5, 7.7, 28.94], [2.39, 11.77, 28.07], [-0.55, 5.87, 28.11], [-0.44, 9.51, 28.07]], "largest_force_eV_per_A": 0.062}, "notes_on_the_results": {"warnings": ["In the slab of YScO₃, the elements' potentials have shifted from the bulk's by amounts that differ by 0.34 eV, and their mean places its edges."]}, "run_times": ["structure search with the learned potential PET-MAD and D3 (245 atoms): 408 s on 16 vCPUs (Intel Xeon).", "r²SCAN+rVV10 potentials and edges of a bulk crystal in our DFT code, 2 runs (5 to 20 atoms): 5 to 13 s each on 16 vCPUs (AMD EPYC).", "HSE06 band edges of a bulk crystal in our DFT code (5 atoms): 34 s on 16 vCPUs (AMD EPYC).", "HSE06 band edges of a bulk crystal in our DFT code (20 atoms): 14 s on 60 vCPUs (AMD EPYC).", "r²SCAN+rVV10 relaxation of a slab in our DFT code, 3 runs (105 to 245 atoms): 195 to 975 s each on 16 vCPUs (Intel Xeon).", "r²SCAN+rVV10 single point of a slab in our DFT code (245 atoms): 769 s on 60 vCPUs (Intel Xeon).", "r²SCAN+rVV10 single point of a slab in our DFT code, 2 runs (105 to 140 atoms): 201 to 265 s each on 16 vCPUs (Intel Xeon)."]}